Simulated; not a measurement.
{"title": "Ordered monolayers of R–OH (R = octyl) on bare Mo(110)", "method": "Plane-wave PAW DFT in VASP 6.6.1, at 0 K with no vibrations. rev-vdW-DF2 relaxed the structures, and r²SCAN+rVV10, optB88-vdW and BEEF-vdW are single points on those. The three vdW-DFs use VASP's recommended PAW datasets at 500 eV, and r²SCAN+rVV10 harder ones at 600 eV. The single points have real-space projectors, a dipole correction and on a metal a finer mesh of k-points than the relaxations. Smearing is Gaussian, of 0.15 eV on a metal and otherwise 0.03, and energies are extrapolated to none. At each density, rigid molecules with extended chains were packed from random starts, the learned potential PET-MAD-S with D3 relaxed and varied the best of those, and DFT relaxed the lowest few. The free molecule is the lowest of up to four conformers, with its chain extended.", "known_errors": "This kind of calculation missed our marks against measured monolayers, each of which was compared at its measured density, or else at the one with the lowest energy per molecule. For 33 layers the change of work function was off by 0.5 to 0.6 eV (69 to 87%, by the functional), mostly too negative, which is about as poor as guessing one value. Only 8 of those were measured from a clean face, and there rev-vdW-DF2 was off by 0.4 eV (56%). The tilts of 22 were off by 23° (109%), mostly too large. The thicknesses of 13 were off by 18%, and the densities of 18 by 19%, both mostly too small. The energies are unchecked. A second, harder search of 55 random layers found a packing over 0.1 eV lower for 3 of them, by up to 0.3 eV (16%). It moved their changes of work function, which depend strongly on the packing, by about 0.14 eV (12%) on average, and by up to 1.6 eV. Finer k-points moved 16 layers' energies by at most 0.02 eV (0.3% on average). The layer is a perfect crystal with at most three molecules in its cell, on a flat face. So small a cell can space the heads unevenly, which overstates a layer's crowding. A real layer has disordered chains, domains and pinholes, and may rebuild the face, as thiolates do on Cu, Ag and Au by binding adatoms. The search started from the stated form of the head, with acidic protons free to move, so another form may be lower. No barrier to forming the layer, or to its falling apart, was calculated. The energies leave out the entropy that a gas loses on binding, and any solvent, so they don't by themselves say which density forms. ", "face": {"name": "bare Mo(110)", "made": "The slab was cut from the bulk crystal, with 4 atomic layers. The lowest 2 are held at the bulk's places. It keeps the lattice constants of r²SCAN+rVV10, and was relaxed again in each layer's own cell."}, "molecule": {"formula": "C₈H₁₈O", "smiles": "OCCCCCCCC", "R": "octyl"}, "equation": "R–OH → RO* + ½ H₂", "notation": "* marks what is on the face, and a negative energy is downhill from the clean face and the gas. A tilt is from the face's normal, and the thickness runs from the clean face's highest atom to each molecule's highest, both other than H, and is averaged over the cell's molecules. The change of work function is that of the vacuum level over the face, against that under the slab.", "layers": [{"molecules_per_nm²": 4.77, "area_per_molecule_Å²": 21.0, "molecules_in_the_cell": 1, "k_points": "9×10", "energy_of_the_equation_per_molecule_eV": {"rev-vdW-DF2": -2.23, "r²SCAN+rVV10": -2.34, "optB88-vdW": -2.54, "BEEF-vdW": -1.82}, "energy_per_area_in_rev-vdW-DF2_eV_per_nm²": -10.7, "change_of_work_function_eV": {"rev-vdW-DF2": -2.1, "r²SCAN+rVV10": -2.19, "optB88-vdW": -2.08, "BEEF-vdW": -2.0}, "work_function_of_the_clean_slab_eV": {"rev-vdW-DF2": 4.83, "r²SCAN+rVV10": 4.76, "optB88-vdW": 4.84, "BEEF-vdW": 4.79}, "tilt_of_each_tail_degrees": [34], "thickness_Å": 10.0, "gauche_bonds_within_the_cell's_tails": 0, "each_molecule's_bonds_to_the_face_Å": ["O–Mo 2.13, O–Mo 2.24, O–Mo 2.27"], "packings_relaxed_with_the_potential": 53, "DFT's_other_packings_above_it_eV_per_molecule": [0.04, 0.17]}, {"molecules_per_nm²": 4.09, "area_per_molecule_Å²": 24.5, "molecules_in_the_cell": 2, "k_points": "6×7", "energy_of_the_equation_per_molecule_eV": {"rev-vdW-DF2": -2.29, "r²SCAN+rVV10": -2.39, "optB88-vdW": -2.59, "BEEF-vdW": -1.9}, "energy_per_area_in_rev-vdW-DF2_eV_per_nm²": -9.4, "change_of_work_function_eV": {"rev-vdW-DF2": -1.98, "r²SCAN+rVV10": -2.06, "optB88-vdW": -1.95, "BEEF-vdW": -1.87}, "work_function_of_the_clean_slab_eV": {"rev-vdW-DF2": 4.84, "r²SCAN+rVV10": 4.77, "optB88-vdW": 4.85, "BEEF-vdW": 4.8}, "tilt_of_each_tail_degrees": [40, 44], "thickness_Å": 9.2, "gauche_bonds_within_the_cell's_tails": 0, "each_molecule's_bonds_to_the_face_Å": ["O–Mo 2.11, O–Mo 2.22, O–Mo 2.27", "O–Mo 2.14, O–Mo 2.22, O–Mo 2.27"], "packings_relaxed_with_the_potential": 78, "DFT's_other_packings_above_it_eV_per_molecule": [0.05, 0.07]}, {"molecules_per_nm²": 3.58, "area_per_molecule_Å²": 28.0, "molecules_in_the_cell": 1, "k_points": "8×8", "energy_of_the_equation_per_molecule_eV": {"rev-vdW-DF2": -2.32, "r²SCAN+rVV10": -2.41, "optB88-vdW": -2.62, "BEEF-vdW": -1.88}, "energy_per_area_in_rev-vdW-DF2_eV_per_nm²": -8.3, "change_of_work_function_eV": {"rev-vdW-DF2": -1.66, "r²SCAN+rVV10": -1.73, "optB88-vdW": -1.65, "BEEF-vdW": -1.57}, "work_function_of_the_clean_slab_eV": {"rev-vdW-DF2": 4.86, "r²SCAN+rVV10": 4.76, "optB88-vdW": 4.85, "BEEF-vdW": 4.79}, "tilt_of_each_tail_degrees": [52], "thickness_Å": 8.3, "gauche_bonds_within_the_cell's_tails": 0, "each_molecule's_bonds_to_the_face_Å": ["O–Mo 2.13, O–Mo 2.22, O–Mo 2.24"], "packings_relaxed_with_the_potential": 68, "DFT's_other_packings_above_it_eV_per_molecule": [0.04, 0.13]}], "between_the_densities": {"molecules_per_nm²_with_the_lowest_energy_per_molecule": {"rev-vdW-DF2": 3.58, "r²SCAN+rVV10": 3.58, "optB88-vdW": 3.58, "BEEF-vdW": 4.09}, "one_density_is_within_0.05_eV_of_the_lowest_in_every_method": true, "energy_of_each_added_molecule_eV": {"from 3.58 to 4.09 per nm²": {"rev-vdW-DF2": -2.1, "r²SCAN+rVV10": -2.3, "optB88-vdW": -2.3, "BEEF-vdW": -2.0}, "from 4.09 to 4.77 per nm²": {"rev-vdW-DF2": -1.9, "r²SCAN+rVV10": -2.0, "optB88-vdW": -2.3, "BEEF-vdW": -1.4}}, "note": "An added molecule's energy is a small difference between two layers, which magnifies their errors several times."}, "structure_of_one_layer": {"molecules_per_nm²": 4.77, "cell_Å": [[0.908, 5.134, 0.0], [-3.63, 2.567, 0.0], [0.0, 0.0, 36.0]], "atoms_Å": ["Mo -2.72 3.85 1.00 held", "Mo -1.82 5.13 3.22 held", "Mo -1.83 1.29 5.45", "Mo -0.93 2.61 7.63", "Mo 0.00 3.85 1.00 held", "Mo 0.00 0.00 3.22 held", "Mo -2.73 3.86 5.45", "Mo -1.82 5.15 7.59", "Mo -1.82 1.28 1.00 held", "Mo -0.91 2.57 3.22 held", "Mo -0.00 3.85 5.45", "Mo -0.05 0.01 7.64", "O 0.56 3.43 9.09", "C 0.60 3.23 10.52", "C 1.86 3.80 11.15", "C 1.96 3.43 12.63", "C 3.22 3.96 13.30", "C 3.33 3.54 14.77", "C 4.58 4.08 15.47", "C 4.69 3.64 16.93", "C 5.92 4.21 17.63", "H -0.31 3.70 10.94", "H 0.54 2.14 10.69", "H 1.87 4.90 11.01", "H 2.73 3.42 10.59", "H 1.94 2.32 12.72", "H 1.07 3.79 13.17", "H 4.11 3.61 12.75", "H 3.24 5.07 13.23", "H 2.43 3.88 15.32", "H 3.32 2.44 14.83", "H 5.48 3.76 14.92", "H 4.57 5.19 15.42", "H 3.78 3.95 17.48", "H 4.71 2.54 16.98", "H 6.85 3.91 17.11", "H 5.90 5.31 17.65", "H 6.00 3.86 18.68"]}, "run_times": ["rev-vdW-DF2 relaxation of a molecule in VASP, with the learned potential PET-MAD-S choosing the steps, 2 runs (27 atoms): 233 to 370 s each on 32 vCPUs (AMD EPYC).", "single points of a molecule in VASP, in rev-vdW-DF2, optB88-vdW, BEEF-vdW (27 atoms): 374 s on 32 vCPUs (AMD EPYC).", "single points of a molecule in VASP, in r²SCAN+rVV10 (27 atoms): 314 s on 32 vCPUs (Intel Xeon).", "rev-vdW-DF2 relaxation of a molecule in VASP, with the learned potential PET-MAD-S choosing the steps (2 atoms): 160 s on 8 vCPUs (AMD EPYC).", "single points of a molecule in VASP, in rev-vdW-DF2, optB88-vdW, BEEF-vdW (2 atoms): 206 s on 8 vCPUs (AMD EPYC).", "single points of a molecule in VASP, in r²SCAN+rVV10 (2 atoms): 183 s on 8 vCPUs (AMD EPYC).", "search over packings with the learned potential PET-MAD-S and D3, 2 runs (38 to 42 atoms): 157 to 160 s each on 16 vCPUs (AMD EPYC).", "rev-vdW-DF2 relaxation in VASP, with the learned potential PET-MAD-S choosing the steps, 16 runs (12 to 42 atoms): 481 to 2,884 s each on 16 vCPUs (AMD EPYC, Intel Xeon).", "single points in VASP, in rev-vdW-DF2, optB88-vdW, BEEF-vdW, 11 runs (12 to 42 atoms): 1,659 to 5,323 s each on 16 vCPUs (AMD EPYC, Intel Xeon).", "single points in VASP, in r²SCAN+rVV10, 6 runs (12 to 80 atoms): 1,664 to 9,381 s each on 32 vCPUs (AMD EPYC).", "single points in VASP, in rev-vdW-DF2, with spin, 2 runs (38 to 42 atoms): 629 to 1,225 s each on 16 vCPUs (AMD EPYC).", "search over packings with the learned potential PET-MAD-S and D3 (80 atoms): 417 s on 32 vCPUs (AMD EPYC).", "rev-vdW-DF2 relaxation in VASP, with the learned potential PET-MAD-S choosing the steps, 3 runs (80 atoms): 1,660 to 3,307 s each on 32 vCPUs (AMD EPYC, Intel Xeon).", "single points in VASP, in rev-vdW-DF2, optB88-vdW, BEEF-vdW, 3 runs (80 atoms): 2,830 to 4,600 s each on 32 vCPUs (AMD EPYC, Intel Xeon).", "single points in VASP, in rev-vdW-DF2, with spin (80 atoms): 1,127 s on 32 vCPUs (AMD EPYC)."]}